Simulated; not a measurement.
{"material": "amorphous Si₂₀Te₇₀.₄Se₉.₆", "family": "chalcogenide glasses", "design": {"Ge": 0, "As": 0, "Sb": 0, "Si": 20, "Ga": 0, "chalcogens": {"Te": 88, "Se": 12}}, "nominal_atomic_percent": {"Si": 20, "Te": 70.4, "Se": 9.6}, "method": "One small cell of this glass, which a learned potential quenched from the melt. r²SCAN-D3 in the DFT code relaxed the atoms without spin, in a cell whose volume the potential had set, and HSE06 was run on the result. A gap lies between a cell's highest filled and lowest empty levels at Γ. The gap without tail states leaves about four orbitals per hundred atoms out of each band. The formation energy is from the elements' crystals, with no correction. The quench is many orders of magnitude faster than any real melt's, and the glass has no hydrogen or pores, so a deposited film may be denser or lighter. This composition may crystallise or unmix when it is really melted. In tests r²SCAN-D3 lowered the potential's resting cells by 20 to 75 meV/atom, so the potential's structures are approximate.", "check_against_measurements": "None of these values has been checked against measurements.", "atoms_in_the_cell": {"Se": 8, "Si": 16, "Te": 57}, "shows_crystalline_order": false, "formation_energy_ev_per_atom": -0.004, "r2scan_gap_ev": 0.947, "r2scan_gap_without_tail_states_ev": 1.323, "hse06_gap_ev": 1.367, "hse06_gap_without_tail_states_ev": 1.74, "relaxation": {"converged": true, "steps": 24, "energy_change_ev": -3.308, "largest_force_left_ev_per_angstrom": 0.034}, "structure_from_the_learned_potential": {"cubic_cell_side_angstrom": 14.346, "positions_angstrom": {"Se": [[9.19, 13.28, 1.041], [13.07, 13.133, 2.19], [2.314, 14.338, 2.137], [6.862, 10.681, 10.125], [0.697, 6.007, 2.544], [12.37, 6.525, 10.512], [3.53, 12.267, 10.702], [6.29, 14.02, 8.555]], "Si": [[0.129, 0.527, 1.756], [9.473, 6.985, 4.467], [8.135, 8.419, 3.208], [1.334, 6.7, 4.636], [7.637, 11.746, 11.982], [0.682, 8.011, 13.386], [2.701, 6.176, 1.447], [7.749, 11.497, 1.297], [14.293, 11.598, 0.999], [7.841, 0.342, 14.203], [11.702, 1.736, 9.548], [10.505, 4.059, 4.668], [5.279, 12.085, 9.251], [11.979, 4.433, 11.315], [4.533, 0.874, 7.697], [7.967, 10.316, 4.53]], "Te": [[10.383, 12.655, 6.722], [2.178, 4.647, 5.857], [12.743, 11.244, 7.366], [5.919, 5.122, 9.757], [4.608, 5.768, 3.112], [2.14, 6.336, 8.519], [5.882, 2.033, 4.261], [1.168, 10.767, 4.497], [6.31, 7.506, 1.747], [2.371, 2.765, 3.645], [13.837, 13.023, 9.18], [2.808, 8.468, 0.364], [9.922, 3.317, 10.349], [9.861, 10.66, 12.485], [12.75, 7.899, 0.144], [3.709, 0.347, 11.539], [3.502, 14.179, 5.645], [2.949, 8.657, 4.509], [13.687, 9.522, 2.291], [10.624, 10.006, 9.911], [11.48, 13.756, 10.467], [4.639, 10.706, 7.234], [4.799, 7.067, 8.168], [11.726, 1.487, 7.048], [8.507, 2.748, 0.153], [13.782, 2.915, 10.359], [2.43, 12.06, 0.86], [10.182, 11.528, 4.226], [11.199, 5.86, 3.014], [10.409, 1.796, 3.537], [13.54, 7.445, 5.811], [5.694, 3.161, 0.437], [9.393, 9.521, 1.314], [5.619, 3.017, 6.89], [2.72, 1.593, 9.303], [6.012, 11.214, 13.833], [8.236, 4.986, 5.351], [13.937, 2.386, 3.35], [14.336, 1.194, 13.683], [8.233, 0.678, 4.865], [2.183, 12.169, 7.071], [13.429, 11.61, 12.978], [2.749, 4.478, 13.919], [9.85, 7.234, 10.148], [11.982, 4.558, 13.855], [5.478, 0.401, 0.765], [12.153, 4.187, 6.601], [6.14, 6.66, 12.066], [11.607, 1.804, 14.008], [10.267, 8.285, 6.497], [6.245, 11.713, 3.362], [7.994, 14.233, 11.723], [7.606, 9.344, 6.809], [0.99, 5.806, 12.158], [8.781, 6.425, 12.667], [0.61, 9.766, 11.574], [0.489, 8.588, 7.994]]}}, "structure_relaxed_by_dft": {"cubic_cell_side_angstrom": 14.346, "positions_angstrom": {"Se": [[9.087, 13.401, 0.781], [13.08, 12.895, 2.057], [2.357, 13.687, 2.028], [6.846, 11.11, 9.994], [0.787, 5.895, 2.708], [12.927, 6.387, 10.817], [3.547, 12.981, 10.964], [5.951, 13.972, 7.994]], "Si": [[0.288, 0.183, 1.563], [9.525, 7.223, 4.679], [8.148, 8.624, 3.385], [1.452, 6.786, 4.702], [7.546, 12.081, 11.913], [0.829, 7.775, 13.231], [2.809, 5.798, 1.606], [7.62, 11.724, 1.332], [14.013, 11.338, 0.688], [7.815, 0.654, 13.997], [11.5, 1.772, 9.469], [10.793, 4.309, 4.815], [5.032, 12.376, 9.34], [12.229, 4.277, 11.476], [4.339, 1.122, 7.26], [7.874, 10.545, 4.634]], "Te": [[10.196, 12.714, 7.045], [2.238, 4.647, 5.789], [12.636, 11.414, 7.497], [5.212, 4.798, 11.101], [4.791, 5.776, 3.25], [2.085, 5.62, 8.453], [6.245, 2.188, 3.833], [1.862, 10.914, 4.533], [6.588, 7.428, 1.819], [2.712, 2.216, 3.436], [13.635, 13.249, 9.304], [2.954, 7.938, 0.23], [10.019, 3.564, 10.459], [9.599, 10.73, 12.478], [12.857, 7.694, 14.23], [4.037, 1.118, 11.433], [2.55, 0.42, 5.652], [3.273, 8.58, 4.485], [13.555, 9.254, 2.045], [10.482, 9.852, 10.075], [11.128, 13.779, 10.441], [3.964, 10.368, 8.263], [4.745, 6.3, 8.753], [11.428, 1.557, 6.973], [8.519, 2.949, 0.077], [13.747, 2.614, 10.296], [2.116, 11.817, 0.254], [10.13, 11.721, 4.436], [11.49, 6.316, 3.383], [10.667, 2.285, 3.266], [13.744, 7.662, 5.914], [5.533, 3.422, 14.269], [9.327, 9.812, 1.488], [5.745, 3.022, 6.429], [2.819, 1.947, 9.076], [5.897, 11.593, 13.82], [8.446, 5.092, 5.413], [14.235, 2.005, 3.277], [0.146, 0.736, 13.452], [8.527, 0.748, 4.19], [1.644, 11.503, 7.273], [13.117, 11.152, 12.674], [2.537, 3.678, 0.334], [9.483, 7.177, 10.033], [12.315, 4.184, 14.005], [5.338, 0.576, 0.208], [12.404, 4.176, 6.709], [6.061, 6.877, 12.68], [11.874, 1.484, 13.813], [10.086, 8.565, 6.784], [6.152, 11.934, 3.413], [7.986, 0.174, 11.497], [7.438, 9.385, 6.855], [0.965, 5.793, 11.7], [8.839, 6.662, 12.642], [1.093, 9.94, 11.886], [1.085, 8.325, 7.984]]}}, "run_times": ["a learned potential's quench at 0.5 K/ps in LAMMPS, 4 melts to a run, 4 runs (399 to 401 atoms): 4,452 to 5,211 s each on 4 vCPUs (AMD EPYC).", "a learned potential's quench of 6 small cells in LAMMPS (81 atoms): 206 s on 4 vCPUs (AMD EPYC).", "r²SCAN-D3 relaxation, 6 runs (78 to 81 atoms): 217 to 892 s each on 16 vCPUs (AMD EPYC, Intel Xeon).", "r²SCAN-D3 single point, 6 runs (78 to 81 atoms): 12 to 25 s each on 16 vCPUs (AMD EPYC, Intel Xeon).", "HSE06 single point, 6 runs (78 to 81 atoms): 24 to 75 s each on 16 vCPUs (AMD EPYC, Intel Xeon)."]}